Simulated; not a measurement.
{"formula": "Y3Rh9Ga3Si2", "space_group": "P-62m", "property": "orbital make-up of the electronic states", "method": {"name": "r²SCAN, with Löwdin's projections of the states", "program": "our DFT code", "known_error": "In our tests on 61 crystals, our DFT code and VASP agreed within 0.05 eV on a centre and 1 point on a share nine times in ten, but another choice of orbitals often changes a share by 10 to 60% of itself, and typically moves a centre by 0.1 eV, or by 0.3 for an early metal's d and 0.7 for a metal's p."}, "notes": ["Our DFT code projects the states on free atoms' orbitals, made orthogonal by Löwdin's method, and our own script averages over energy, so counts and shares are approximate.", "A shell's centre is the mean energy of the middle 80% of its filled states, over all its element's atoms, and its marks are the means around their 10% and 90% points. Its count includes its share of the bonds, so a formally empty shell has one too.", "Energies are from the Fermi level, and states are counted down to −12 eV, or −17 for Y 4d, Ga 4s, Ga 4p and Si 3p. A shell may have gaps between its marks, so its centre is a mean and needn't be a level. Weight in a distant band can pull a mark far out, and the centre too.", "Densities of states are of both spins, and are converged to about 5%, except beside narrow peaks and in dips. Those at the Fermi level are averaged over about 0.1 eV, so beside a steep edge they take in its tail.", "The rest of the states lies in shells that aren't named, such as most elements' outer s, or in no orbital, as between the atoms. Most metals' empty p shells aren't projected on, so their neighbours' counts and shares take in part of that weight.", "The d shell of Y is wide enough to take in part of the neighbours' states, so its weight in the filled states and at the Fermi level can be too high."], "structure": {"cell": {"a": 9.693, "c": 3.281}, "sites": [["Y", "3f", 0.3965, 0, 0], ["Rh", "3g", 0.1623, 0, 0.5], ["Rh", "6k", 0.178, 0.7028, 0.5], ["Ga", "3f", 0.7663, 0, 0], ["Si", "2c", "1/3", "2/3", 0]], "relaxed_in": "r²SCAN", "starting_structure": "a guess, made by putting other elements into another crystal's structure, and relaxing or resizing it with learned potentials"}, "values": {"filled_shells": {"Y 4d": {"electrons_per_atom": 2.0, "centre_eV": -2.85, "lower_mark_eV": -6.2, "upper_mark_eV": -0.7}, "Rh 4d": {"electrons_per_atom": 8.4, "centre_eV": -2.65, "lower_mark_eV": -4.7, "upper_mark_eV": -1.0}, "Ga 4s": {"electrons_per_atom": 1.1, "centre_eV": -7.17, "lower_mark_eV": -8.4, "upper_mark_eV": -3.8}, "Ga 4p": {"electrons_per_atom": 2.2, "centre_eV": -3.25, "lower_mark_eV": -5.9, "upper_mark_eV": -0.7}, "Si 3p": {"electrons_per_atom": 2.6, "centre_eV": -4.43, "lower_mark_eV": -6.1, "upper_mark_eV": -1.4}}, "states_at_the_fermi_level_per_eV_per_atom": 0.39, "mean_states_per_eV_per_atom_in_ranges_from_the_fermi_level": {"−1.5 to 0 eV": 0.77, "−0.3 to 0 eV": 0.41, "0 to 0.3 eV": 0.35, "0 to 1.5 eV": 0.41}, "shares_at_the_fermi_level_percent": {"Rh 4d": 55, "Ga 4p": 14, "Y 4d": 13, "Si 3p": 4, "Ga 4s": 1, "the rest": 12}, "states_at_the_fermi_level_per_eV_per_atom_of_its_element": {"Y 4d": 0.29, "Rh 4d": 0.4, "Ga 4s": 0.021, "Ga 4p": 0.31, "Si 3p": 0.14}}, "ground_state": {"method": "r²SCAN", "program": "our DFT code", "energy_above_hull_meV_per_atom": 0, "magnetic_order": "none"}, "notes_on_the_results": {"notes": ["Within 1.5 eV of the Fermi level the density of states, per eV and atom and averaged over about 0.1 eV, is highest (1.53) at −1.20 eV. Within 1.5 eV of the Fermi level it is lowest (0.16) at +0.50 eV."]}, "run_times": {"this_property": ["Our DFT code, r²SCAN single point with density of states (17 atoms, 275 k-points, 1,280-point k-mesh for the density of states): 59 s on 16 vCPUs (AMD EPYC)."]}}